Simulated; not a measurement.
{"formula": "FrMn5Se8", "space_group": "C2/m", "property": "band gap", "method": {"name": "HSE06, without phonons or spin–orbit coupling", "program": "dft", "known_error": "In our tests HSE06 and r²SCAN disagreed on which magnets are half-metals, as on Co₂MnSi and Co₂FeSi, and we have no test of one spin's gap against measurement."}, "notes": ["HSE06 exaggerates a metal's splitting of the spins, and can make a half-metal of one that really has no such gap, or no moments.", "The calculation keeps the crystal's symmetry, so it could miss a gap that needs orbitals or charges to order, or atoms to pair.", "The remaining notes are on the crystal's structure and ground state.", "Nearly all the compounds of Fr from which the hull is built are copies of like elements' compounds, so a missing competing phase is likelier than usual.", "Without a U, r²SCAN can turn an insulating sulfide or selenide with moments into a metal, as r²SCAN did GaV₄S₈ in our tests, though most such metals had no gap in HSE06 either.", "r²SCAN can give a metal moments that are too large, or that the real one lacks, and can choose the wrong order.", "r²SCAN's large moments on Mn made several metals' volumes over 5% too large in our tests."], "values": {"band_gap_eV": 0.0, "gap_of_one_spin_eV": 2.26}, "structure": {"cell": {"a": 19.183, "b": 3.779, "c": 9.355, "beta": 104.74}, "sites": [["Fr", "2a", 0, 0, 0], ["Mn", "2d", 0, 0.5, 0.5], ["Mn", "4i", 0.1601, 0, 0.4843], ["Mn", "4i", 0.206, 0, 0.8395], ["Se", "4i", 0.0737, 0, 0.6556], ["Se", "4i", 0.2601, 0, 0.342], ["Se", "4i", 0.3312, 0, 0.0134], ["Se", "4i", 0.4135, 0, 0.6617]], "relaxed_in": "r²SCAN", "starting_structure": "a guess, made by putting other elements into another crystal's structure, with its cell estimated from like compounds, by learned potentials and a fit to DFT's volumes"}, "ground_state": {"method": "r²SCAN", "program": "dft", "energy_above_hull_meV_per_atom": 22, "band_gap_eV": 0.0, "band_gap_with_spin_orbit_eV": 0.0, "magnetic_order": "ferromagnetic"}, "notes_on_the_results": {"notes": ["It is a half-metal in HSE06: the minority spin has a gap of 2.26 eV, with the Fermi level about 0.6 eV above the gap's lower edge.", "In r²SCAN it is a half-metal too."]}, "run_times": {"this_property": ["HSE06 single point with band energies, 2 runs (14 atoms, 15 k-points, bands at 15 k-points, spin-polarised): 61 to 75 s each on 32 vCPUs (Intel Xeon).", "PBEsol+U single point, 2 runs (14 atoms, 10 k-points, spin-polarised): 33 to 39 s each on 4 vCPUs (Intel Xeon).", "PBEsol+U search for the lowest filling of the orbitals (14 atoms, 10 k-points, spin-polarised, light settings): 32 s on 4 vCPUs (Intel Xeon).", "Together these used 79 vCPU-minutes."]}}